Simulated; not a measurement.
{"formula": "Cu2ZnF8", "space_group": "P2_1/c", "property": "Bader charges", "method": {"name": "r²SCAN, with Bader's analysis of the density", "program": "our DFT code", "known_error": "In our tests on over 100 crystals, our DFT code's and VASP's mean charges of an element differed by 0.01 e in the median, and by about 0.3 e at most, in perchlorates, where our DFT code's match a calculation with all the electrons."}, "notes": ["A Bader charge is not an oxidation state: in a salt it's usually smaller, and in an alloy it also counts how the atoms share the space.", "Our own script averages the atoms' charges, and gives any maximum of the density on a bond between two like atoms of a non-metal or metalloid to those atoms.", "The remaining notes are on the crystal's structure and ground state.", "In our tests on oxides and fluorides of Cu or Ag that is beyond divalent, the gap in r²SCAN was typically 45 to 65% narrower than HSE06's, which may itself be too wide."], "values": {"mean_charges_e": {"Cu": 1.61, "Zn": 1.6, "F": -0.6}, "mean_basin_volumes_Å3": {"Cu": 8.6, "Zn": 8.3, "F": 13.3}}, "structure": {"cell": {"a": 5.303, "b": 4.926, "c": 10.636, "beta": 108.76}, "sites": [["Cu", "4e", 0.3719, 0.2404, 0.3148], ["Zn", "2a", 0, 0, 0], ["F", "4e", 0.0859, 0.2029, 0.1736], ["F", "4e", 0.1715, 0.2224, 0.4193], ["F", "4e", 0.3413, 0.7154, 0.5452], ["F", "4e", 0.4293, 0.7493, 0.2884]], "relaxed_in": "r²SCAN", "starting_structure": "a guess, made by putting other elements into another crystal's structure, and relaxing or resizing it with learned potentials"}, "ground_state": {"method": "r²SCAN", "program": "our DFT code", "energy_above_hull_meV_per_atom": 94, "magnetic_order": "none"}, "run_times": {"this_property": ["Our DFT code, r²SCAN single point with Bader charges (22 atoms, 144 k-points): 15 s on 16 vCPUs (AMD EPYC)."]}}